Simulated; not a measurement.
{"material": "Im-3m Ta(110) on R-3m KTbS₂(10-14)", "family": "metals on semiconductors and insulators", "design": {"substrate": "KTbS2", "film": "Ta", "fit": 1}, "method": "One abrupt interface between two stoichiometric slabs in vacuum, at 0 K, with the film strained to the substrate. Indices are on the axes of each space group's standard setting. Each crystal was relaxed beforehand in r²SCAN+rVV10 in VASP. The learned potential PET-MAD ranked its faces and endings, and with D3 chose the arrangement, and but for magnetic metals and some other magnets set the film's thinning and inner displacements and each slab's far face, which DFT holds as they are. r²SCAN+rVV10 in our DFT code (PAW, 480 eV, dipole correction) relaxed up to 6 Å on each side of the interface, and the same atoms of each slab alone, for up to three pairs of endings. The values are those of the pair with the highest work of separation less the cost of its two cuts, which is the potential's less what the bare slabs gain in DFT. Band edges are those of the unstrained bulk crystals in HSE06, plus any spin–orbit shift from r²SCAN in VASP, lined up by the atoms' potentials in each slab's middle, and followed to the interface along any field there.", "check_against_measurements": {"summary": "The barriers were compared with published measurements on 249 pairs, whatever face was measured and with a pair's two barriers related by its measured gap, and were 0.45 eV off for electrons and 0.53 for holes (root mean square), with the largest misses on wide gaps. Their differences between two substrates under one metal beat predicting none, though for electrons only narrowly without the gaps of over 5 eV, but those between two metals on one substrate didn't: they were 0.44 eV off against 0.38, though 70% of those measured at 0.2 eV or more had the right sign. The works were compared with those of 62 pairs, mostly from liquid drops on ceramics or glass and then raised by 28% (the median by which the solid metals' calculated surface energies exceed their liquids' measured surface tensions), and were 0.76 J/m² too high on average, most of all on nitrides, SiC and diamond, and their differences were worse than predicting none (1.04 against 0.54 J/m²). The dipole is unchecked. Where two metals' barriers were calculated to differ by 0.65 eV or more, the measured difference was typically a third of that, so a ranking of metals is the calculation's, and may not hold in real contacts. The 25 electron barriers that were calculated at 0.6 eV or less, with 1.5 eV or more for holes, were 0.5 eV too low on average. About a fifth of the library was added after this comparison: most of its magnets, ordered alloys and semimetals, every crystal of over 24 atoms, and those with Pr, Nd or a noble gas. Eleven electron barriers with those metals, seven of them Cr's, were then 0.77 eV off, or 0.43 without Cr on BN, which was 2.2 eV too low. Three more were stopped unfinished.", "properties": {"electron barrier": {"bar": "missed, with an error in a change of substrate of 0.63 eV, against a bar of 0.40 and 1.31 for predicting no change", "least_change_taken_as_resolved": "0.65 eV"}, "hole barrier": {"bar": "missed, with an error in a change of substrate of 0.80 eV, against a bar of 0.40 and 1.71 for predicting no change", "least_change_taken_as_resolved": "0.8 eV"}}, "failed": {"a barrier's change between two metals on one substrate": "an error of 0.44 eV, against a bar of 0.40 and 0.38 for predicting no change", "work of separation": "an error in a change of 1.04 J/m², against a bar of 0.45 and 0.54 for predicting no change"}}, "known_limit": "Against measurements of liquid metals on crystals with a gap, this method's works of separation did worse than predicting no change. They are those of ideal, clean faces, and can be many times the measured ones, above all on diamond, SiC and nitrides. Where our DFT code holds a lanthanide's 4f shell in the core, it uses pslibrary's PAW files with an added f projector. That projector was set by agreement with VASP, so a repeat in VASP isn't wholly independent.", "warnings": ["The 4f electrons of Tb are held in the core, as for a trivalent atom, by pslibrary's PAW files with an added f projector that was set by agreement with VASP.", "Nothing tests how far the two crystals would react in time, or whether this interface could be grown. Other faces, endings or oxygen contents can give very different values."], "substrate": {"formula": "KTbS2", "space_group": "R-3m", "lattice_lengths_A": [4.038, 4.038, 21.829], "face": "(10-14)", "cells_in_the_ending": 1, "outer_planes_before_relaxing": "KTbS, S at 0.4 Å, KTbS at 3.1 Å", "on_the_relaxed_bare_face": "each element's outermost atom lies at a depth of 0.0 Å for K, 0.0 Å for S and 0.4 Å for Tb", "hse06_gap_eV": 3.14, "r2scan_rvv10_gap_without_spin_orbit_coupling_eV": 2.6, "spin_orbit_coupling_included": true, "bare_ionisation_energy_eV": 5.38, "bare_electron_affinity_eV": 2.24}, "film": {"formula": "Ta", "space_group": "Im-3m", "lattice_lengths_A": [3.294, 3.294, 3.294], "face": "(110)", "cells_in_the_ending": 1, "outer_planes_before_relaxing": "Ta, Ta at 2.3 Å", "note": "The lattice lengths are the unstrained crystal's, and the bare levels the strained film's.", "bare_work_function_eV": 4.94}, "fit": "9 cells of Ta(110) on 2 of KTbS₂(10-14), with [1-12] along [1-210], in 69.8 Å² and 101 atoms; the film is strained by +1.0% and +0.1% in the plane and −0.5% along its normal", "values": {"electron_barrier_eV": 0.51, "hole_barrier_eV": 2.63, "work_of_separation_J_per_m2": 1.36, "shortest_distance_across_A": 2.52, "interface_dipole_eV": 2.19}, "standard_errors": {}, "definitions": {"electron_barrier_eV": "The substrate's conduction edge less the Fermi level.", "hole_barrier_eV": "The Fermi level less the substrate's valence edge.", "work_of_separation_J_per_m2": "The energy to part the interface into two relaxed slabs, with the film still strained.", "shortest_distance_across_A": "The shortest distance between an atom of the substrate and one of the film.", "interface_dipole_eV": "How far joining raises the film's levels against the substrate's, from where a common vacuum level puts them."}, "search": ["the learned potential PET-MAD, with D3's dispersion, relaxed 32 placings, and has a work of separation of 1.50 J/m² for this one", "KTbS₂ ends, before relaxing and in one cell of its face, in KTbS, S at 0.4 Å, KTbS at 3.1 Å", "the potential has no spin, and was given Y in place of Tb"], "other_endings": [], "bonding": "shortest distance across 2.52 Å (Ta–S, the film's atom first); contacts within 1.17 times their covalent radii and 0.7 Å of both atoms' shortest: Ta–S 11.5 per nm² at 2.52–2.76 Å, Ta–Tb 4.3 per nm² at 2.88–3.36 Å, Ta–K 2.9 per nm² at 3.20–3.40 Å", "structure": {"cell_A": [[8.076, 0.0, 0.0], [0.0, 8.642, 0.0], [0.0, 0.0, 43.2]], "symbols": "S K Tb S S K Tb S S K Tb S S K Tb S S K Tb S S K Tb S S K Tb S S K Tb S S K Tb S S K Tb S S K Tb S S K Tb S S K Tb S S K Tb S Ta Ta Ta Ta Ta Ta Ta Ta Ta Ta Ta Ta Ta Ta Ta Ta Ta Ta Ta Ta Ta Ta Ta Ta Ta Ta Ta Ta Ta Ta Ta Ta Ta Ta Ta Ta Ta Ta Ta Ta Ta Ta Ta Ta Ta", "substrate_atoms": 56, "positions_from_the_learned_potential_A": [[2.02, 8.43, 6.75], [0.01, 5.93, 6.76], [8.08, 1.52, 7.13], [2.02, 3.44, 7.1], [4.04, 1.64, 9.77], [2.02, 7.82, 9.85], [2.02, 3.56, 9.85], [8.08, 5.41, 10.03], [2.02, 3.53, 12.62], [0.0, 1.09, 12.8], [0.0, 5.42, 12.8], [2.02, 7.3, 12.98], [4.04, 5.42, 15.57], [2.02, 2.98, 15.74], [2.02, 7.3, 15.74], [0.0, 0.54, 15.92], [2.02, 7.31, 18.51], [0.0, 4.87, 18.69], [0.0, 0.55, 18.69], [2.02, 2.43, 18.87], [4.03, 0.52, 21.39], [1.98, 6.7, 21.6], [2.03, 2.41, 21.62], [8.07, 4.25, 21.97], [2.16, 2.23, 24.41], [8.05, 8.54, 24.35], [8.06, 3.87, 24.78], [1.93, 6.32, 25.27], [6.06, 8.43, 6.75], [4.04, 5.93, 6.76], [4.04, 1.52, 7.13], [6.06, 3.44, 7.1], [0.0, 1.64, 9.77], [6.06, 7.82, 9.85], [6.06, 3.56, 9.85], [4.04, 5.41, 10.03], [6.06, 3.53, 12.62], [4.04, 1.09, 12.8], [4.04, 5.42, 12.8], [6.06, 7.3, 12.98], [8.08, 5.42, 15.57], [6.06, 2.98, 15.74], [6.06, 7.3, 15.74], [4.04, 0.54, 15.92], [6.06, 7.31, 18.51], [4.04, 4.87, 18.69], [4.04, 0.55, 18.69], [6.06, 2.43, 18.87], [0.01, 0.52, 21.43], [6.1, 6.69, 21.57], [6.05, 2.4, 21.62], [4.04, 4.32, 21.82], [5.93, 2.14, 24.39], [4.08, 8.38, 24.21], [4.05, 4.14, 24.57], [6.18, 5.93, 25.31], [5.4, 1.46, 36.45], [6.75, 2.42, 34.26], [5.4, 1.46, 31.91], [6.69, 2.39, 29.62], [5.5, 1.64, 26.98], [5.4, 4.34, 36.45], [6.75, 5.31, 34.26], [5.4, 4.35, 31.91], [6.74, 5.32, 29.57], [5.45, 4.43, 27.32], [0.02, 3.38, 36.45], [1.36, 4.35, 34.26], [0.02, 3.38, 31.91], [1.39, 4.36, 29.66], [0.04, 3.38, 27.63], [2.71, 2.42, 36.45], [4.06, 3.39, 34.26], [2.71, 2.42, 31.91], [4.04, 3.37, 29.54], [2.65, 2.32, 27.02], [5.4, 7.22, 36.45], [6.75, 8.19, 34.26], [5.4, 7.23, 31.91], [6.74, 8.18, 29.58], [5.41, 7.39, 27.32], [0.02, 6.26, 36.45], [1.36, 7.23, 34.26], [0.02, 6.27, 31.91], [1.38, 7.23, 29.53], [0.02, 6.25, 27.16], [2.71, 5.3, 36.45], [4.06, 6.27, 34.26], [2.71, 5.31, 31.91], [4.06, 6.28, 29.56], [2.71, 5.12, 27.37], [0.02, 0.5, 36.45], [1.36, 1.46, 34.26], [0.02, 0.5, 31.91], [1.4, 1.47, 29.59], [0.02, 0.51, 27.51], [2.71, 8.18, 36.45], [4.06, 0.5, 34.26], [2.71, 8.19, 31.91], [4.06, 0.52, 29.5], [2.66, 8.09, 27.25]], "relaxed_positions_A": [[2.02, 8.43, 6.75], [0.01, 5.93, 6.76], [8.08, 1.52, 7.13], [2.02, 3.44, 7.1], [4.04, 1.64, 9.77], [2.02, 7.82, 9.85], [2.02, 3.56, 9.85], [8.08, 5.41, 10.03], [2.02, 3.53, 12.62], [0.0, 1.09, 12.8], [0.0, 5.42, 12.8], [2.02, 7.3, 12.98], [4.04, 5.42, 15.57], [2.02, 2.98, 15.74], [2.02, 7.3, 15.74], [0.0, 0.54, 15.92], [2.02, 7.31, 18.51], [0.0, 4.87, 18.69], [0.0, 0.55, 18.69], [2.02, 2.43, 18.87], [4.04, 0.52, 21.38], [1.99, 6.71, 21.63], [2.03, 2.43, 21.66], [8.08, 4.28, 22.0], [2.18, 2.2, 24.4], [8.07, 8.56, 24.35], [8.09, 3.89, 24.82], [1.9, 6.28, 25.29], [6.06, 8.43, 6.75], [4.04, 5.93, 6.76], [4.04, 1.52, 7.13], [6.06, 3.44, 7.1], [0.0, 1.64, 9.77], [6.06, 7.82, 9.85], [6.06, 3.56, 9.85], [4.04, 5.41, 10.03], [6.06, 3.53, 12.62], [4.04, 1.09, 12.8], [4.04, 5.42, 12.8], [6.06, 7.3, 12.98], [8.08, 5.42, 15.57], [6.06, 2.98, 15.74], [6.06, 7.3, 15.74], [4.04, 0.54, 15.92], [6.06, 7.31, 18.51], [4.04, 4.87, 18.69], [4.04, 0.55, 18.69], [6.06, 2.43, 18.87], [0.01, 0.53, 21.43], [6.1, 6.71, 21.6], [6.06, 2.42, 21.65], [4.05, 4.35, 21.81], [5.94, 2.14, 24.4], [4.08, 8.37, 24.2], [4.04, 4.14, 24.56], [6.16, 5.93, 25.34], [5.38, 1.47, 36.43], [6.73, 2.43, 34.24], [5.38, 1.47, 31.89], [6.68, 2.41, 29.62], [5.49, 1.66, 27.01], [5.38, 4.35, 36.43], [6.73, 5.31, 34.24], [5.38, 4.35, 31.89], [6.72, 5.34, 29.58], [5.44, 4.43, 27.34], [-0.0, 3.39, 36.43], [1.35, 4.35, 34.24], [0.0, 3.39, 31.89], [1.37, 4.38, 29.68], [0.05, 3.4, 27.66], [2.69, 2.43, 36.43], [4.04, 3.39, 34.24], [2.69, 2.43, 31.89], [4.03, 3.37, 29.55], [2.67, 2.27, 27.02], [5.38, 7.23, 36.43], [6.73, 8.2, 34.24], [5.38, 7.24, 31.89], [6.72, 8.19, 29.6], [5.4, 7.43, 27.31], [-0.0, 6.27, 36.43], [1.35, 7.24, 34.24], [0.0, 6.27, 31.89], [1.35, 7.23, 29.55], [-0.0, 6.27, 27.19], [2.69, 5.31, 36.43], [4.04, 6.27, 34.24], [2.69, 5.31, 31.89], [4.04, 6.28, 29.58], [2.68, 5.08, 27.36], [-0.0, 0.51, 36.43], [1.35, 1.47, 34.24], [0.0, 0.51, 31.89], [1.39, 1.47, 29.59], [0.02, 0.5, 27.5], [2.69, 8.19, 36.43], [4.04, 0.51, 34.24], [2.69, 8.2, 31.89], [4.04, 0.53, 29.5], [2.63, 8.07, 27.27]], "largest_force_eV_per_A": 0.032}, "run_times": ["structure search with the learned potential PET-MAD and D3 (101 atoms): 151 s on 16 vCPUs (AMD EPYC).", "r²SCAN+rVV10 potentials and edges of a bulk crystal in our DFT code (4 atoms): 4 s on 16 vCPUs (AMD EPYC).", "HSE06 band edges of a bulk crystal in our DFT code (4 atoms): 38 s on 16 vCPUs (Intel Xeon).", "r²SCAN+rVV10 relaxation of a slab in our DFT code, 3 runs (45 to 101 atoms): 41 to 184 s each on 16 vCPUs (AMD EPYC).", "r²SCAN+rVV10 single point of a slab in our DFT code, 3 runs (45 to 101 atoms): 30 to 193 s each on 16 vCPUs (AMD EPYC)."]}